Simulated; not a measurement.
{"formula": "Mn4P6ON12", "space_group": "I-43m", "property": "Bader charges", "method": {"name": "r²SCAN, with Bader's analysis of the density", "program": "our DFT code", "known_error": "In our tests on over 100 crystals, our DFT code's and VASP's mean charges of an element differed by 0.01 e in the median, and by about 0.3 e at most, in perchlorates, where our DFT code's match a calculation with all the electrons."}, "notes": ["A Bader charge is not an oxidation state: in a salt it's usually smaller, and in an alloy it also counts how the atoms share the space.", "Our own script averages the atoms' charges, and gives any maximum of the density on a bond between two like atoms of a non-metal or metalloid to those atoms.", "The remaining notes are on the crystal's structure and ground state.", "r²SCAN can choose the wrong magnetic order, or give one to a crystal that really has none."], "caution": "The crystal's structure or ground state is in some doubt; see the notes after the results.", "structure": {"cell": {"a": 8.143}, "sites": [["Mn", "8c", 0.1473, 0.1473, 0.1473], ["P", "12d", 0.25, 0.5, 0], ["O", "2a", 0, 0, 0], ["N", "24g", 0.1398, 0.1398, 0.4082]], "relaxed_in": "r²SCAN", "starting_structure": "a guess, made by putting other elements into another crystal's structure, and relaxing or resizing it with learned potentials"}, "values": {"mean_charges_e": {"Mn": 1.43, "P": 3.65, "O": -1.43, "N": -2.18}, "mean_basin_volumes_Å3": {"Mn": 13.0, "P": 3.3, "O": 17.3, "N": 15.1}}, "ground_state": {"method": "r²SCAN", "program": "our DFT code", "energy_above_hull_meV_per_atom": 0, "magnetic_order": "antiferromagnetic"}, "notes_on_the_results": {"notes": ["The remaining notes are on the crystal's structure and ground state.", "In its magnetic order, a distortion strains the crystal by up to 0.4% and shifts atoms by up to 0.02 Å, which is averaged out in the structure that is given.", "Without a U, the gap in r²SCAN of a compound with moments on an open d shell can be several times too narrow."]}, "run_times": {"this_property": ["Our DFT code, r²SCAN single point with Bader charges (23 atoms, 192 k-points, spin-polarised): 56 s on 16 vCPUs (AMD EPYC)."]}}